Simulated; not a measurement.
{"formula": "Sr5TaN5", "space_group": "Pbcm", "property": "Bader charges", "method": {"name": "r²SCAN, with Bader's analysis of the density", "program": "our DFT code", "known_error": "In our tests on over 100 crystals, our DFT code's and VASP's mean charges of an element differed by 0.01 e in the median, and by about 0.3 e at most, in perchlorates, where our DFT code's match a calculation with all the electrons."}, "notes": ["Sites are numbered by element in the order of the structure's list, and are given only where an element's atoms differ by 0.05 e or more.", "A Bader charge is not an oxidation state: in a salt it's usually smaller, and in an alloy it also counts how the atoms share the space.", "Our own script averages the atoms' charges, and gives any maximum of the density on a bond between two like atoms of a non-metal or metalloid to those atoms.", "The values leave out spin–orbit coupling.", "The remaining notes are on the crystal's structure and ground state.", "The gap in r²SCAN is typically 20 to 30% too narrow, by our tests."], "values": {"mean_charges_e": {"Sr": 1.43, "Ta": 2.26, "N": -1.88}, "charges_of_unlike_sites_e": {"Sr1": 1.38, "Sr2": 1.45, "Sr3": 1.41, "Sr4": 1.44, "N1": -1.86, "N2": -2.02, "N3": -1.8, "N4": -1.85}, "mean_basin_volumes_Å3": {"Sr": 19.0, "Ta": 13.1, "N": 20.5}}, "structure": {"cell": {"a": 6.455, "b": 17.897, "c": 7.287}, "sites": [["Sr", "4c", 0.0408, 0.25, 0], ["Sr", "4d", 0.1864, 0.0802, 0.25], ["Sr", "4d", 0.4955, 0.7346, 0.25], ["Sr", "8e", 0.2902, 0.5751, 0.0066], ["Ta", "4d", 0.2791, 0.4068, 0.25], ["N", "4d", 0.0021, 0.9484, 0.25], ["N", "4d", 0.1427, 0.676, 0.25], ["N", "4d", 0.4751, 0.4889, 0.25], ["N", "8e", 0.3517, 0.1539, 0.5321]], "relaxed_in": "r²SCAN", "starting_structure": "a guess, made by putting other elements into another crystal's structure, and relaxing or resizing it with learned potentials"}, "ground_state": {"method": "r²SCAN", "program": "our DFT code", "energy_above_hull_meV_per_atom": 0, "magnetic_order": "none"}, "run_times": {"this_property": ["Our DFT code, r²SCAN single point with Bader charges (44 atoms, 60 k-points): 30 s on 16 vCPUs (AMD EPYC)."]}}